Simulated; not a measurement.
{"material": "P2/c InTaO₄(010) on Ia-3 Sc₂O₃(100)", "family": "junctions of semiconductors and insulators", "design": {"substrate": "Sc2O3", "film": "InTaO4", "fit": 1}, "method": "One abrupt interface between two stoichiometric slabs in vacuum, at 0 K, with the film strained to the substrate. Indices are on the axes of each space group's standard setting. Each crystal was relaxed beforehand in r²SCAN+rVV10 in VASP. The learned potential PET-MAD ranked its faces and endings, and with D3 chose the arrangement, and but for magnetic metals and some other magnets set the film's thinning and inner displacements and each slab's far face, which DFT holds as they are. r²SCAN+rVV10 in our DFT code (PAW, 480 eV, dipole correction) relaxed up to 6 Å on each side of the interface, and the same atoms of each slab alone, for up to three pairs of endings. The values are those of the pair with the highest work of separation less the cost of its two cuts, which is the potential's less what the bare slabs gain in DFT. Band edges are those of the unstrained bulk crystals in HSE06, plus any spin–orbit shift from r²SCAN in VASP, lined up by the atoms' potentials in each slab's middle, and followed to the interface along any field there.", "check_against_measurements": {"summary": "The valence offsets were compared with published measurements on 103 pairs, whatever face was measured, and the conduction offsets on 40, many of them derived from measured gaps. They were 0.91 and 0.93 eV off (root mean square). Half of the valence offsets were within 0.38 eV, but 19 missed by over 1 eV, and the worst by 3.9 eV. Sorted afterwards, those with a face that is said to be made neutral by a partly filled plane, or with a warning of a field, did no better than predicting no change, and those with a gap of over 6 eV were about 1.2 eV off. The work and the dipole are unchecked. About a fifth of the library was added after this comparison: most of its magnets, ordered alloys and semimetals, every crystal of over 24 atoms, and those with Pr, Nd or a noble gas.", "properties": {"valence offset": {"bar": "missed, with a mean error in a change of 0.92 eV, against a bar of 0.35 and 1.76 for predicting no change", "least_change_taken_as_resolved": "0.95 eV"}, "conduction offset": {"bar": "missed, with a mean error in a change of 0.70 eV, against a bar of 0.35 and 1.42 for predicting no change", "least_change_taken_as_resolved": "0.95 eV"}}}, "warnings": ["Only those faces of Sc₂O₃ that have small cells were tried, so it may have one of lower energy.", "Nothing tests how far the two crystals would react in time, or whether this interface could be grown. Other faces, endings or oxygen contents can give very different values."], "caution": "Some of these results are doubtful; see the notes after them.", "substrate": {"formula": "Sc2O3", "space_group": "Ia-3", "lattice_lengths_A": [9.841, 9.841, 9.841], "face": "(100)", "cells_in_the_ending": 1, "outer_planes_before_relaxing": "O₂, Sc₂ at 1.2 Å, Sc₂ at 1.5 Å, O₆ at 2.3 Å (the cut goes through a plane of O₈, and leaves it partly filled, with O₂)", "on_the_relaxed_bare_face": "each element's outermost atom lies at a depth of 0.0 Å for O and 1.1 Å for Sc", "hse06_gap_eV": 5.69, "r2scan_rvv10_gap_without_spin_orbit_coupling_eV": 4.42, "spin_orbit_coupling_included": false, "bare_ionisation_energy_eV": 7.9, "bare_electron_affinity_eV": 2.22}, "film": {"formula": "InTaO4", "space_group": "P2/c", "lattice_lengths_A": [4.837, 5.782, 5.162], "face": "(010)", "cells_in_the_ending": 1, "outer_planes_before_relaxing": "O₂, In at 0.3 Å, Ta at 1.2 Å, O₂ at 1.6 Å", "on_the_relaxed_bare_face": "each element's outermost atom lies at a depth of 0.0 Å for O, 0.5 Å for In and 1.1 Å for Ta", "note": "The lattice lengths are the unstrained crystal's, and the bare levels the strained film's.", "hse06_gap_eV": 5.36, "r2scan_rvv10_gap_without_spin_orbit_coupling_eV": 4.31, "spin_orbit_coupling_included": true, "bare_ionisation_energy_eV": 8.05, "bare_electron_affinity_eV": 2.69}, "fit": "4 cells of InTaO₄(010) on 1 of Sc₂O₃(100), with [100] along [001], in 96.9 Å² and 352 atoms; the film is strained by +1.9% and −4.9% in the plane and +1.4% along its normal", "values": {"valence_offset_eV": -0.2, "conduction_offset_eV": -0.52, "work_of_separation_J_per_m2": 1.53, "shortest_distance_across_A": 2.11, "interface_dipole_eV": -0.05, "alignment": "staggered (type II), with the lower conduction edge in InTaO₄ and the higher valence edge in Sc₂O₃"}, "standard_errors": {}, "definitions": {"valence_offset_eV": "The film's valence edge less the substrate's.", "conduction_offset_eV": "The film's conduction edge less the substrate's.", "work_of_separation_J_per_m2": "The energy to part the interface into two relaxed slabs, with the film still strained.", "shortest_distance_across_A": "The shortest distance between an atom of the substrate and one of the film.", "interface_dipole_eV": "How far joining raises the film's levels against the substrate's, from where a common vacuum level puts them."}, "search": ["the learned potential PET-MAD, with D3's dispersion, relaxed 64 placings of 2 pairs of endings, and has a work of separation of 1.59 J/m² for this one", "Sc₂O₃ ends, before relaxing and in one cell of its face, in O₂, Sc₂ at 1.2 Å, Sc₂ at 1.5 Å, O₆ at 2.3 Å (the cut goes through a plane of O₈, and leaves it partly filled, with O₂)", "InTaO₄ ends, before relaxing and in one cell of its face, in O₂, In at 0.3 Å, Ta at 1.2 Å, O₂ at 1.6 Å"], "other_endings": ["in the same DFT with Sc₂O₃ ending in O, Sc₂ at 1.2 Å, Sc₂ at 1.5 Å, O₇ at 2.3 Å (the cut goes through a plane of O₈, and leaves it partly filled, with O), which ranks 0.19 J/m² behind: valence offset −1.20 eV, conduction offset −1.52 eV, dipole +0.63 eV and work of separation 1.46 J/m², with a bare ionisation energy of 6.22 eV for Sc₂O₃ and In–O nearest across (its joined cell's furthest atom, of In, moved 0.71 Å)"], "bonding": "shortest distance across 2.11 Å (O–Sc, the film's atom first); contacts within 1.17 times their covalent radii and 0.7 Å of both atoms' shortest: O–Sc 6.2 per nm² at 2.11–2.37 Å, In–O 2.1 per nm² at 2.12 Å, Ta–O 2.1 per nm² at 2.20–2.21 Å", "structure": {"cell_A": [[9.841, 0.0, 0.0], [0.0, 9.841, 0.0], [0.0, 0.0, 57.6]], "symbols": "O O Sc Sc Sc Sc O O O O O O O O O O Sc Sc Sc Sc Sc Sc Sc Sc O O O O O O O O O O O O Sc Sc Sc Sc Sc Sc Sc Sc O O O O O O O O O O O O Sc Sc Sc Sc Sc Sc Sc Sc O O O O O O O O O O O O Sc Sc Sc Sc Sc Sc Sc Sc O O O O O O O O O O O O Sc Sc Sc Sc Sc Sc Sc Sc O O O O O O O O O O O O Sc Sc Sc Sc Sc Sc Sc Sc O O O O O O O O O O O O Sc Sc Sc Sc Sc Sc Sc Sc O O O O O O O O O O Sc Sc Sc Sc O O O O In Ta O O O O Ta In O O O O In Ta O O O O Ta In O O O O In Ta O O O O Ta In O O O O In Ta O O O O Ta In O O O O In Ta O O O O Ta In O O O O In Ta O O O O Ta In O O O O In Ta O O O O Ta In O O O O In Ta O O O O Ta In O O O O In Ta O O O O Ta In O O O O In Ta O O O O Ta In O O O O In Ta O O O O Ta In O O O O In Ta O O O O Ta In O O O O In Ta O O O O Ta In O O O O In Ta O O O O Ta In O O O O In Ta O O O O Ta In O O O O In Ta O O O O Ta In O O", "substrate_atoms": 160, "positions_from_the_learned_potential_A": [[8.49, 6.12, 6.69], [6.27, 3.73, 6.69], [5.44, 2.52, 7.85], [9.33, 7.32, 7.85], [2.46, 0.0, 8.26], [7.38, 4.93, 7.81], [1.29, 8.14, 8.54], [8.74, 3.51, 8.84], [6.02, 6.34, 8.84], [3.63, 1.71, 8.54], [8.37, 8.75, 8.84], [6.4, 1.09, 8.84], [6.05, 3.67, 9.36], [1.22, 0.99, 9.34], [8.71, 6.17, 9.36], [3.7, 8.85, 9.35], [7.26, 7.45, 10.01], [7.51, 2.39, 10.01], [2.5, 2.33, 10.21], [2.43, 7.51, 10.21], [5.04, 0.36, 10.12], [9.57, 4.61, 10.23], [9.73, 9.48, 10.12], [5.19, 5.23, 10.23], [8.82, 1.15, 11.09], [3.82, 3.74, 11.04], [5.95, 8.69, 11.1], [1.11, 6.1, 11.04], [3.43, 1.07, 11.42], [1.5, 8.77, 11.42], [6.5, 6.04, 11.5], [8.26, 3.8, 11.5], [3.78, 6.43, 11.35], [6.12, 1.5, 11.55], [8.65, 8.34, 11.55], [1.14, 3.41, 11.35], [2.46, 4.92, 12.16], [7.38, 9.84, 12.25], [9.48, 2.45, 12.58], [0.32, 7.38, 12.57], [5.28, 7.4, 12.58], [4.6, 2.46, 12.57], [7.38, 4.92, 12.98], [2.46, 0.0, 12.95], [6.09, 3.4, 13.64], [3.75, 8.32, 13.64], [1.17, 1.52, 13.64], [8.67, 6.44, 13.64], [6.44, 8.78, 13.74], [8.32, 1.07, 13.74], [3.4, 3.85, 13.74], [1.52, 5.99, 13.74], [1.07, 8.67, 14.1], [5.99, 6.09, 14.1], [3.85, 1.17, 14.1], [8.78, 3.75, 14.1], [2.46, 2.46, 15.03], [2.46, 7.38, 15.03], [7.38, 7.38, 15.03], [7.38, 2.46, 15.03], [0.0, 5.27, 15.03], [4.92, 9.49, 15.03], [4.92, 4.57, 15.03], [0.0, 0.35, 15.03], [3.85, 6.09, 15.97], [8.78, 8.67, 15.97], [1.07, 3.75, 15.97], [5.99, 1.17, 15.97], [8.32, 5.99, 16.32], [6.44, 3.85, 16.32], [1.52, 1.07, 16.32], [3.4, 8.78, 16.32], [8.67, 1.52, 16.43], [1.17, 6.44, 16.43], [3.75, 3.4, 16.43], [6.09, 8.32, 16.43], [7.38, 0.0, 17.14], [2.46, 4.92, 17.14], [4.57, 7.38, 17.49], [5.27, 2.46, 17.49], [0.35, 2.46, 17.49], [9.49, 7.38, 17.49], [2.46, 0.0, 17.85], [7.38, 4.92, 17.85], [1.17, 8.32, 18.56], [8.67, 3.4, 18.56], [6.09, 6.44, 18.56], [3.75, 1.52, 18.56], [1.52, 3.85, 18.66], [3.4, 5.99, 18.66], [8.32, 8.78, 18.66], [6.44, 1.07, 18.66], [5.99, 3.75, 19.02], [1.07, 1.17, 19.02], [8.78, 6.09, 19.02], [3.85, 8.67, 19.02], [7.38, 7.38, 19.95], [7.38, 2.46, 19.95], [2.46, 2.46, 19.95], [2.46, 7.38, 19.95], [4.92, 0.35, 19.95], [0.0, 4.57, 19.95], [0.0, 9.49, 19.95], [4.92, 5.27, 19.95], [8.78, 1.17, 20.89], [3.85, 3.75, 20.89], [5.99, 8.67, 20.89], [1.07, 6.09, 20.89], [3.4, 1.07, 21.24], [1.52, 8.78, 21.24], [6.44, 5.99, 21.24], [8.32, 3.85, 21.24], [3.75, 6.44, 21.35], [6.09, 1.52, 21.35], [8.67, 8.32, 21.35], [1.17, 3.4, 21.35], [2.46, 4.92, 22.0], [7.38, 9.84, 22.04], [9.52, 2.45, 22.42], [0.36, 7.4, 22.42], [5.24, 7.39, 22.42], [4.56, 2.44, 22.42], [7.38, 4.92, 22.83], [2.46, 9.84, 22.76], [6.06, 3.41, 23.65], [3.73, 8.33, 23.45], [1.19, 1.5, 23.45], [8.7, 6.42, 23.65], [6.42, 8.79, 23.55], [8.34, 1.05, 23.55], [3.34, 3.82, 23.49], [1.58, 6.02, 23.49], [1.04, 8.67, 23.9], [6.01, 6.11, 23.95], [3.88, 1.16, 23.9], [8.75, 3.73, 23.95], [2.52, 2.37, 24.96], [2.39, 7.46, 24.96], [7.36, 7.57, 24.8], [7.4, 2.26, 24.81], [0.24, 5.21, 24.72], [4.86, 9.5, 24.92], [4.68, 4.63, 24.72], [0.06, 0.33, 24.92], [3.83, 6.15, 25.74], [8.62, 8.81, 25.7], [1.09, 3.68, 25.75], [6.14, 1.02, 25.7], [1.46, 1.09, 26.12], [3.46, 8.74, 26.13], [8.65, 1.59, 26.33], [1.12, 6.31, 26.11], [3.79, 3.52, 26.11], [6.12, 8.24, 26.33], [7.38, 9.84, 26.93], [2.46, 4.91, 26.88], [4.48, 7.45, 27.27], [0.44, 2.38, 27.27], [1.52, 3.8, 28.37], [3.41, 6.02, 28.36], [3.64, 0.92, 50.91], [1.29, 8.89, 50.91], [4.93, 2.45, 50.37], [2.47, 9.83, 49.78], [3.54, 3.39, 49.21], [1.39, 1.51, 49.21], [1.4, 8.92, 48.1], [3.53, 0.89, 48.1], [2.47, 2.45, 47.58], [4.93, 9.83, 46.83], [1.2, 1.7, 46.41], [3.73, 3.2, 46.41], [3.73, 0.73, 45.07], [1.2, 9.08, 45.07], [4.93, 2.45, 44.68], [2.47, 9.83, 43.88], [3.52, 3.34, 43.39], [1.4, 1.55, 43.39], [1.4, 8.93, 42.26], [3.53, 0.88, 42.26], [2.47, 2.45, 41.76], [4.92, 9.83, 40.96], [1.2, 1.7, 40.58], [3.73, 3.19, 40.57], [3.73, 0.73, 39.21], [1.2, 9.08, 39.21], [4.93, 2.45, 38.82], [2.47, 9.83, 38.02], [3.52, 3.34, 37.53], [1.4, 1.55, 37.53], [1.4, 8.93, 36.4], [3.53, 0.88, 36.4], [2.47, 2.45, 35.9], [4.92, 9.83, 35.1], [1.2, 1.7, 34.71], [3.73, 3.19, 34.71], [3.77, 0.72, 33.39], [1.16, 9.09, 33.39], [4.92, 2.44, 32.94], [2.46, 9.83, 32.23], [3.46, 3.35, 31.73], [1.34, 1.52, 31.71], [1.55, 8.85, 30.66], [3.37, 0.96, 30.65], [2.26, 2.51, 30.02], [4.95, 0.36, 29.62], [1.08, 1.33, 28.97], [3.87, 2.91, 29.1], [3.64, 5.84, 50.91], [1.29, 3.97, 50.91], [4.93, 7.37, 50.37], [2.47, 4.91, 49.78], [3.54, 8.31, 49.21], [1.39, 6.43, 49.21], [1.4, 4.0, 48.1], [3.53, 5.82, 48.1], [2.47, 7.37, 47.58], [4.93, 4.91, 46.83], [1.2, 6.62, 46.41], [3.73, 8.12, 46.41], [3.73, 5.65, 45.07], [1.2, 4.16, 45.07], [4.93, 7.37, 44.68], [2.47, 4.91, 43.88], [3.52, 8.26, 43.39], [1.4, 6.47, 43.39], [1.4, 4.01, 42.26], [3.53, 5.8, 42.26], [2.47, 7.37, 41.76], [4.92, 4.91, 40.96], [1.2, 6.62, 40.58], [3.73, 8.11, 40.57], [3.73, 5.65, 39.21], [1.2, 4.16, 39.21], [4.93, 7.37, 38.82], [2.47, 4.91, 38.02], [3.52, 8.26, 37.53], [1.4, 6.47, 37.53], [1.4, 4.01, 36.4], [3.53, 5.8, 36.4], [2.47, 7.37, 35.9], [4.92, 4.91, 35.1], [1.2, 6.62, 34.71], [3.73, 8.11, 34.71], [3.75, 5.66, 33.48], [1.18, 4.15, 33.48], [4.94, 7.35, 32.97], [2.46, 4.91, 32.32], [3.59, 8.29, 31.71], [1.47, 6.47, 31.73], [1.28, 3.99, 30.84], [3.65, 5.82, 30.84], [2.67, 7.31, 30.02], [4.76, 4.78, 29.41], [1.06, 6.9, 29.1], [3.84, 8.49, 28.97], [8.56, 0.92, 50.91], [6.21, 8.89, 50.91], [0.01, 2.45, 50.37], [7.39, 9.83, 49.78], [8.46, 3.39, 49.21], [6.31, 1.51, 49.21], [6.33, 8.92, 48.1], [8.45, 0.89, 48.1], [7.39, 2.45, 47.58], [0.01, 9.83, 46.83], [6.12, 1.7, 46.41], [8.65, 3.2, 46.41], [8.65, 0.73, 45.07], [6.12, 9.08, 45.07], [0.01, 2.45, 44.68], [7.39, 9.83, 43.88], [8.44, 3.34, 43.39], [6.32, 1.55, 43.39], [6.32, 8.93, 42.26], [8.45, 0.88, 42.26], [7.39, 2.45, 41.76], [0.0, 9.83, 40.96], [6.12, 1.7, 40.58], [8.65, 3.19, 40.57], [8.65, 0.73, 39.21], [6.12, 9.08, 39.21], [0.01, 2.45, 38.82], [7.39, 9.83, 38.02], [8.44, 3.34, 37.53], [6.32, 1.55, 37.53], [6.32, 8.93, 36.4], [8.45, 0.88, 36.4], [7.39, 2.45, 35.9], [0.0, 9.83, 35.1], [6.12, 1.7, 34.71], [8.65, 3.19, 34.71], [8.61, 0.75, 33.35], [6.16, 9.06, 33.35], [9.84, 2.46, 32.97], [7.39, 9.83, 32.15], [8.44, 3.33, 31.61], [6.24, 1.49, 31.53], [6.26, 8.89, 30.58], [8.51, 0.93, 30.58], [7.53, 2.45, 29.91], [9.82, 9.46, 29.62], [6.55, 1.31, 28.67], [8.7, 3.29, 28.74], [8.56, 5.84, 50.91], [6.21, 3.97, 50.91], [0.01, 7.37, 50.37], [7.39, 4.91, 49.78], [8.46, 8.31, 49.21], [6.31, 6.43, 49.21], [6.33, 4.0, 48.1], [8.45, 5.82, 48.1], [7.39, 7.37, 47.58], [0.01, 4.91, 46.83], [6.12, 6.62, 46.41], [8.65, 8.12, 46.41], [8.65, 5.65, 45.07], [6.12, 4.16, 45.07], [0.01, 7.37, 44.68], [7.39, 4.91, 43.88], [8.44, 8.26, 43.39], [6.32, 6.47, 43.39], [6.32, 4.01, 42.26], [8.45, 5.8, 42.26], [7.39, 7.37, 41.76], [0.0, 4.91, 40.96], [6.12, 6.62, 40.58], [8.65, 8.11, 40.57], [8.65, 5.65, 39.21], [6.12, 4.16, 39.21], [0.01, 7.37, 38.82], [7.39, 4.91, 38.02], [8.44, 8.26, 37.53], [6.32, 6.47, 37.53], [6.32, 4.01, 36.4], [8.45, 5.8, 36.4], [7.39, 7.37, 35.9], [0.0, 4.91, 35.1], [6.12, 6.62, 34.71], [8.65, 8.11, 34.71], [8.64, 5.65, 33.25], [6.13, 4.16, 33.26], [0.01, 7.38, 32.94], [7.38, 4.91, 32.09], [8.54, 8.33, 31.53], [6.33, 6.48, 31.61], [6.38, 3.96, 30.38], [8.39, 5.86, 30.38], [7.24, 7.37, 29.91], [0.17, 5.04, 29.42], [6.06, 6.53, 28.74], [8.22, 8.51, 28.67]], "relaxed_positions_A": [[8.49, 6.12, 6.69], [6.27, 3.73, 6.69], [5.44, 2.52, 7.85], [9.33, 7.32, 7.85], [2.46, 0.0, 8.26], [7.38, 4.93, 7.81], [1.29, 8.14, 8.54], [8.74, 3.51, 8.84], [6.02, 6.34, 8.84], [3.63, 1.71, 8.54], [8.37, 8.75, 8.84], [6.4, 1.09, 8.84], [6.05, 3.67, 9.36], [1.22, 0.99, 9.34], [8.71, 6.17, 9.36], [3.7, 8.85, 9.35], [7.26, 7.45, 10.01], [7.51, 2.39, 10.01], [2.5, 2.33, 10.21], [2.43, 7.51, 10.21], [5.04, 0.36, 10.12], [9.57, 4.61, 10.23], [9.73, 9.48, 10.12], [5.19, 5.23, 10.23], [8.82, 1.15, 11.09], [3.82, 3.74, 11.04], [5.95, 8.69, 11.1], [1.11, 6.1, 11.04], [3.43, 1.07, 11.42], [1.5, 8.77, 11.42], [6.5, 6.04, 11.5], [8.26, 3.8, 11.5], [3.78, 6.43, 11.35], [6.12, 1.5, 11.55], [8.65, 8.34, 11.55], [1.14, 3.41, 11.35], [2.46, 4.92, 12.16], [7.38, 9.84, 12.25], [9.48, 2.45, 12.58], [0.32, 7.38, 12.57], [5.28, 7.4, 12.58], [4.6, 2.46, 12.57], [7.38, 4.92, 12.98], [2.46, 0.0, 12.95], [6.09, 3.4, 13.64], [3.75, 8.32, 13.64], [1.17, 1.52, 13.64], [8.67, 6.44, 13.64], [6.44, 8.78, 13.74], [8.32, 1.07, 13.74], [3.4, 3.85, 13.74], [1.52, 5.99, 13.74], [1.07, 8.67, 14.1], [5.99, 6.09, 14.1], [3.85, 1.17, 14.1], [8.78, 3.75, 14.1], [2.46, 2.46, 15.03], [2.46, 7.38, 15.03], [7.38, 7.38, 15.03], [7.38, 2.46, 15.03], [0.0, 5.27, 15.03], [4.92, 9.49, 15.03], [4.92, 4.57, 15.03], [0.0, 0.35, 15.03], [3.85, 6.09, 15.97], [8.78, 8.67, 15.97], [1.07, 3.75, 15.97], [5.99, 1.17, 15.97], [8.32, 5.99, 16.32], [6.44, 3.85, 16.32], [1.52, 1.07, 16.32], [3.4, 8.78, 16.32], [8.67, 1.52, 16.43], [1.17, 6.44, 16.43], [3.75, 3.4, 16.43], [6.09, 8.32, 16.43], [7.38, 0.0, 17.14], [2.46, 4.92, 17.14], [4.57, 7.38, 17.49], [5.27, 2.46, 17.49], [0.35, 2.46, 17.49], [9.49, 7.38, 17.49], [2.46, 0.0, 17.85], [7.38, 4.92, 17.85], [1.17, 8.32, 18.56], [8.67, 3.4, 18.56], [6.09, 6.44, 18.56], [3.75, 1.52, 18.56], [1.52, 3.85, 18.66], [3.4, 5.99, 18.66], [8.32, 8.78, 18.66], [6.44, 1.07, 18.66], [5.99, 3.75, 19.02], [1.07, 1.17, 19.02], [8.78, 6.09, 19.02], [3.85, 8.67, 19.02], [7.38, 7.38, 19.95], [7.38, 2.46, 19.95], [2.46, 2.46, 19.95], [2.46, 7.38, 19.95], [4.92, 0.35, 19.95], [0.0, 4.57, 19.95], [0.0, 9.49, 19.95], [4.92, 5.27, 19.95], [8.78, 1.17, 20.89], [3.85, 3.75, 20.89], [5.99, 8.67, 20.89], [1.07, 6.09, 20.89], [3.4, 1.07, 21.24], [1.52, 8.78, 21.24], [6.44, 5.99, 21.24], [8.32, 3.85, 21.24], [3.75, 6.44, 21.35], [6.09, 1.52, 21.35], [8.67, 8.32, 21.35], [1.17, 3.4, 21.35], [2.46, 4.92, 22.0], [7.38, 9.84, 22.03], [9.52, 2.45, 22.42], [0.36, 7.4, 22.42], [5.25, 7.39, 22.42], [4.56, 2.44, 22.42], [7.38, 4.92, 22.83], [2.46, 9.84, 22.76], [6.06, 3.42, 23.65], [3.73, 8.33, 23.46], [1.19, 1.51, 23.45], [8.7, 6.42, 23.64], [6.43, 8.78, 23.55], [8.34, 1.06, 23.55], [3.34, 3.83, 23.5], [1.58, 6.01, 23.5], [1.04, 8.68, 23.9], [6.01, 6.11, 23.95], [3.88, 1.16, 23.9], [8.75, 3.73, 23.95], [2.53, 2.37, 24.96], [2.39, 7.47, 24.96], [7.36, 7.57, 24.8], [7.41, 2.27, 24.81], [0.24, 5.21, 24.73], [4.87, 9.49, 24.91], [4.68, 4.63, 24.73], [0.05, 0.34, 24.91], [3.82, 6.15, 25.75], [8.61, 8.83, 25.69], [1.1, 3.69, 25.75], [6.15, 1.01, 25.69], [1.47, 1.09, 26.13], [3.46, 8.74, 26.13], [8.65, 1.6, 26.33], [1.12, 6.31, 26.12], [3.81, 3.52, 26.12], [6.11, 8.23, 26.33], [7.38, 9.84, 26.93], [2.46, 4.92, 26.88], [4.47, 7.46, 27.26], [0.45, 2.38, 27.27], [1.54, 3.8, 28.39], [3.39, 6.03, 28.39], [3.64, 0.92, 50.93], [1.29, 8.9, 50.93], [4.92, 2.45, 50.39], [2.46, 9.83, 49.8], [3.54, 3.39, 49.22], [1.39, 1.51, 49.22], [1.4, 8.92, 48.12], [3.53, 0.9, 48.12], [2.47, 2.45, 47.6], [4.92, 9.83, 46.84], [1.2, 1.7, 46.43], [3.73, 3.2, 46.43], [3.73, 0.74, 45.09], [1.19, 9.09, 45.08], [4.92, 2.45, 44.7], [2.46, 9.83, 43.9], [3.52, 3.34, 43.4], [1.4, 1.56, 43.4], [1.4, 8.94, 42.27], [3.52, 0.88, 42.27], [2.46, 2.45, 41.78], [4.92, 9.83, 40.98], [1.2, 1.7, 40.59], [3.73, 3.2, 40.59], [3.73, 0.74, 39.22], [1.19, 9.09, 39.22], [4.92, 2.45, 38.84], [2.46, 9.83, 38.04], [3.52, 3.34, 37.54], [1.4, 1.56, 37.54], [1.4, 8.94, 36.41], [3.52, 0.88, 36.41], [2.46, 2.45, 35.92], [4.92, 9.83, 35.12], [1.2, 1.7, 34.73], [3.73, 3.2, 34.73], [3.77, 0.73, 33.4], [1.16, 9.09, 33.4], [4.92, 2.43, 32.94], [2.46, 9.83, 32.23], [3.47, 3.36, 31.74], [1.34, 1.53, 31.72], [1.55, 8.86, 30.68], [3.38, 0.96, 30.68], [2.26, 2.51, 30.02], [4.95, 0.39, 29.61], [1.09, 1.32, 28.98], [3.89, 2.88, 29.12], [3.64, 5.84, 50.93], [1.29, 3.98, 50.93], [4.92, 7.37, 50.39], [2.46, 4.91, 49.8], [3.54, 8.31, 49.22], [1.39, 6.43, 49.22], [1.4, 4.0, 48.12], [3.53, 5.82, 48.12], [2.47, 7.37, 47.6], [4.92, 4.91, 46.84], [1.2, 6.62, 46.43], [3.73, 8.12, 46.43], [3.73, 5.66, 45.09], [1.19, 4.17, 45.08], [4.92, 7.37, 44.7], [2.46, 4.91, 43.9], [3.52, 8.26, 43.4], [1.4, 6.48, 43.4], [1.4, 4.02, 42.27], [3.52, 5.8, 42.27], [2.46, 7.37, 41.78], [4.92, 4.91, 40.98], [1.2, 6.63, 40.59], [3.73, 8.12, 40.59], [3.73, 5.66, 39.22], [1.19, 4.17, 39.22], [4.92, 7.37, 38.84], [2.46, 4.91, 38.04], [3.52, 8.26, 37.54], [1.4, 6.48, 37.54], [1.4, 4.02, 36.41], [3.52, 5.8, 36.41], [2.46, 7.37, 35.92], [4.92, 4.91, 35.12], [1.2, 6.63, 34.73], [3.73, 8.12, 34.73], [3.75, 5.67, 33.5], [1.18, 4.15, 33.5], [4.94, 7.35, 32.98], [2.46, 4.91, 32.34], [3.59, 8.29, 31.72], [1.46, 6.46, 31.74], [1.28, 3.99, 30.85], [3.64, 5.83, 30.85], [2.67, 7.32, 30.02], [4.74, 4.77, 29.43], [1.04, 6.94, 29.12], [3.84, 8.51, 28.98], [8.56, 0.92, 50.93], [6.21, 8.9, 50.93], [0.0, 2.45, 50.39], [7.38, 9.83, 49.8], [8.46, 3.39, 49.22], [6.31, 1.51, 49.22], [6.32, 8.92, 48.12], [8.45, 0.9, 48.12], [7.39, 2.45, 47.6], [0.0, 9.83, 46.84], [6.12, 1.7, 46.43], [8.65, 3.2, 46.43], [8.65, 0.74, 45.09], [6.11, 9.09, 45.08], [0.0, 2.45, 44.7], [7.38, 9.83, 43.9], [8.44, 3.34, 43.4], [6.32, 1.56, 43.4], [6.32, 8.94, 42.27], [8.44, 0.88, 42.27], [7.38, 2.45, 41.78], [0.0, 9.83, 40.98], [6.12, 1.7, 40.59], [8.65, 3.2, 40.59], [8.65, 0.74, 39.22], [6.11, 9.09, 39.22], [0.0, 2.45, 38.84], [7.38, 9.83, 38.04], [8.44, 3.34, 37.54], [6.32, 1.56, 37.54], [6.32, 8.94, 36.41], [8.44, 0.88, 36.41], [7.38, 2.45, 35.92], [0.0, 9.83, 35.12], [6.12, 1.7, 34.73], [8.65, 3.2, 34.73], [8.6, 0.76, 33.35], [6.16, 9.07, 33.35], [9.83, 2.47, 32.98], [7.38, 9.83, 32.15], [8.44, 3.34, 31.61], [6.24, 1.49, 31.53], [6.25, 8.89, 30.57], [8.52, 0.93, 30.57], [7.54, 2.46, 29.91], [9.82, 9.43, 29.6], [6.56, 1.33, 28.67], [8.71, 3.32, 28.74], [8.56, 5.84, 50.93], [6.21, 3.98, 50.93], [0.0, 7.37, 50.39], [7.38, 4.91, 49.8], [8.46, 8.31, 49.22], [6.31, 6.43, 49.22], [6.32, 4.0, 48.12], [8.45, 5.82, 48.12], [7.39, 7.37, 47.6], [0.0, 4.91, 46.84], [6.12, 6.62, 46.43], [8.65, 8.12, 46.43], [8.65, 5.66, 45.09], [6.11, 4.17, 45.08], [0.0, 7.37, 44.7], [7.38, 4.91, 43.9], [8.44, 8.26, 43.4], [6.32, 6.48, 43.4], [6.32, 4.02, 42.27], [8.44, 5.8, 42.27], [7.38, 7.37, 41.78], [0.0, 4.91, 40.98], [6.12, 6.63, 40.59], [8.65, 8.12, 40.59], [8.65, 5.66, 39.22], [6.11, 4.17, 39.22], [0.0, 7.37, 38.84], [7.38, 4.91, 38.04], [8.44, 8.26, 37.54], [6.32, 6.48, 37.54], [6.32, 4.02, 36.41], [8.44, 5.8, 36.41], [7.38, 7.37, 35.92], [0.0, 4.91, 35.12], [6.12, 6.63, 34.73], [8.65, 8.12, 34.73], [8.64, 5.66, 33.27], [6.13, 4.16, 33.27], [0.01, 7.39, 32.94], [7.38, 4.91, 32.1], [8.52, 8.33, 31.53], [6.32, 6.48, 31.61], [6.38, 3.96, 30.39], [8.39, 5.86, 30.39], [7.22, 7.36, 29.91], [0.19, 5.06, 29.44], [6.06, 6.5, 28.74], [8.21, 8.49, 28.67]], "largest_force_eV_per_A": 0.018}, "notes_on_the_results": {"warnings": ["Sc₂O₃'s bare levels, and so the dipole, are those of its partly filled plane, and may be far from a real surface's. So may the line-up, where the crystals hardly bond."]}, "run_times": ["structure search with the learned potential PET-MAD and D3 (352 atoms): 1,344 s on 16 vCPUs (AMD EPYC).", "r²SCAN+rVV10 potentials and edges of a bulk crystal in our DFT code, 2 runs (12 to 40 atoms): 5 to 10 s each on 16 vCPUs (AMD EPYC, Intel Xeon).", "HSE06 band edges of a bulk crystal in our DFT code (40 atoms): 41 s on 60 vCPUs (AMD EPYC).", "HSE06 band edges of a bulk crystal in our DFT code (12 atoms): 8 s on 16 vCPUs (AMD EPYC).", "r²SCAN+rVV10 relaxation of a slab in our DFT code, 5 runs (160 to 352 atoms): 159 to 1,765 s each on 16 vCPUs (AMD EPYC, Intel Xeon).", "r²SCAN+rVV10 single point of a slab in our DFT code, 5 runs (160 to 352 atoms): 90 to 683 s each on 16 vCPUs (AMD EPYC, Intel Xeon)."]}